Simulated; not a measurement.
{"reaction": "Hf(CH3O)(MeCp)2(CH3) + HOSiH2OSiH2OH → Hf(OSiH2OSiH2OH)(CH3O)(MeCp)2 + CH4", "site": "HOSiH2OSiH2OH stands for a pair of neighbouring silanols. The surface is silica.", "what": "Exchange. It was sought as a relay, in which the first OH binds to the molecule's centre and gives its H to the second OH, which gives its own to the ligand.", "abbreviations": {"MeCp": "methylcyclopentadienyl, C6H7"}, "about": "In area-selective deposition, unwanted growth often starts at a few sites or flaws of the surface that should stay bare. This is one first reaction at such a site, of a precursor, a fragment of one, an inhibitor, a co-reactant or a by-product. The second reactant is a small molecule that stands for one site of a surface, and its other groups only cap the bonds that would go on into the solid. It's free in the gas, so it lacks the solid's stiffness, crowding and neighbouring sites, and a cap that bends round and binds can set a value or a trend. Each molecule is taken as a monomer, though some dimerise, as many of Al's do. The entropies and rates are those of two free molecules, so they don't give a chance of sticking to a surface. The reaction was listed by rule, so the same pair may react faster in another way, and its molecules may never have been made. A complex may be held by a cap, and needn't be the lowest. Formulas show which atoms were joined at the start, and no multiple bonds.", "method": {"program": "PySCF 2.15.1, in Gaussian basis sets with density fitting. Elements beyond Kr have scalar-relativistic core potentials, and lighter ones no relativity.", "search": "The learned potential OrbMol-v2 searched each molecule's shapes, conformers and spins. It sought the path from random guesses with the bonds half made, and by drawing the free molecules together, and followed each saddle down on both sides. Isomers of one complex are taken to interconvert freely.", "structures": "The lowest few forms of each molecule and the lowest path's saddles were relaxed in ωB97X-D3(BJ), in def2-TZVP with def2-SVP on C and H. So were that path's intermediates, and the reactants' complex and the deepest one where the potential binds them by over 34 kJ/mol, in one whole spin. That functional also gave the harmonic vibrations (by finite differences), the dipoles, the Mayer bond orders and the Hirshfeld charges, whose free atoms are spherical, spin-restricted Hartree–Fock ones.", "energies": "Single points on those structures in def2-TZVPD, with no counterpoise correction. ωB97M-V is the main method, and each molecule has the spin that is lowest in it. Open shells are unrestricted, and so is a singlet saddle, pair's complex or molecule with a partly filled d shell, where ωB97X-D3(BJ) finds that lower. Those states were tested for stability only in that functional, from which the others start. The d⁰ molecules of Cr, Ru and Os were tested too, unless a doubt says otherwise, but are taken as open shells only where all four functionals prefer that by 8 kJ/mol or more, since exact exchange favours it. Other singlet molecules are restricted and untested. r²SCAN has no exact exchange, and usually puts barriers too low. Spin–orbit coupling is left out, but for the levels of free O, OH and halogen atoms, which are from separate first-order PBE0 runs in our DFT code.", "thermal_terms": "Ideal gases at 1 bar, of rigid rotors with unscaled harmonic vibrations, each in one conformer. The entropy of modes under about 100 cm⁻¹ is damped by Grimme's formula. All the methods share these terms."}, "known_errors": ["Against measurements on small molecules, ωB97M-V missed three of our five marks. Its reaction enthalpies are off by 7 kJ/mol on average (8%) in 27 cases with no transition metal, which passed, and by 20 (24%) in 14 with one, which missed. Its 16 rates of abstraction are off threefold on average, which passed. Its 12 other rates are off twentyfold, and their changes between like cases by 106%, which missed. The worst are its only two of transition metals: Ti(NMe2)4 with NH3 is ten million times too slow, for no known reason, and Fe(CO)4 with H2, which changes spin, 20,000 times too fast. Its 20 activation energies are off by 7 kJ/mol (42%), which missed. In that order CCSD(T), which lacks that Ti case, is off by 6%, 16%, elevenfold, eightfold and 21%. Four more cases have no calculated rate. Nearly all the rates are of silanes and germanes, and none is of Mo, W, Ru, Rh or Ir, nor of an exchange between centres, a silylation, an addition to an oxo or a transfer of O.", "In 47 random cases with a rate, most of them small, a separate search from other random starts gave one over ten times higher in 1 (2%), by 300,000 times, and over ten times lower in 2.", "DFT refines only the potential's lowest saddle for a stage, unless that fails. ", "No site's model was checked against a measurement on a surface. So a small difference between two sites may be chance."], "molecules": {"Hf(CH3O)(MeCp)2(CH3)": {"spin": "singlet", "reacting_bonds": ["Hf–C 2.27 Å, order 1.07"], "charges_e": ["Hf +0.56"], "dipole_D": 1.67, "symmetry_number": 1}, "HOSiH2OSiH2OH": {"spin": "singlet", "reacting_bonds": ["H–O 0.97 Å, order 0.93", "H–O 0.96 Å, order 0.94"], "dipole_D": 2.44, "symmetry_number": 1}, "Hf(OSiH2OSiH2OH)(CH3O)(MeCp)2": {"spin": "singlet", "reacting_bonds": ["Hf–O 1.99 Å, order 0.92", "H–O 0.98 Å, order 0.85"], "charges_e": ["Hf +0.64"], "dipole_D": 5.14, "symmetry_number": 1}, "CH4": {"spin": "singlet", "reacting_bonds": ["H–C 1.10 Å, order 1.00"], "dipole_D": 0.0, "symmetry_number": 12}}, "doubts": ["Some of these results are doubtful; see the notes after them."], "notes_on_the_results": {"doubts": ["Its highest saddle lies below the free reactants in electronic energy, where transition-state theory overstates the rate. No barrier was sought on the way into the complex before it."]}, "run_times": ["search over shapes, conformers and spins, with the learned potential OrbMol-v2, 2 runs (36 to 42 atoms): 297 to 501 s each on 16 vCPUs (AMD EPYC).", "ωB97X-D3(BJ) relaxations and vibrations, and single points in four functionals, in PySCF (36 atoms): 8,254 s on 16 vCPUs (AMD EPYC).", "search over shapes, conformers and spins, with the learned potential OrbMol-v2, 2 runs (5 to 11 atoms): 9 to 36 s each on 4 vCPUs (Intel Xeon).", "ωB97X-D3(BJ) relaxations and vibrations, and single points in four functionals, in PySCF (11 atoms): 267 s on 8 vCPUs (AMD EPYC).", "ωB97X-D3(BJ) relaxations and vibrations, and single points in four functionals, in PySCF (42 atoms): 10,527 s on 32 vCPUs (AMD EPYC).", "ωB97X-D3(BJ) relaxations and vibrations, and single points in four functionals, in PySCF (5 atoms): 15 s on 4 vCPUs (AMD EPYC).", "search for a reaction's path, with the learned potential OrbMol-v2 (47 atoms): 3,024 s on 16 vCPUs (Intel Xeon).", "ωB97X-D3(BJ) saddle search and vibrations, and single points in four functionals, in PySCF, 3 runs (47 atoms): 14,613 to 16,475 s each on 32 vCPUs (AMD EPYC, Intel Xeon).", "ωB97X-D3(BJ) relaxation of a complex, its vibrations, and single points in four functionals, in PySCF, 3 runs (47 atoms): 16,137 to 26,224 s each on 32 vCPUs (AMD EPYC, Intel Xeon).", "search for a reaction's path, with the learned potential OrbMol-v2 (47 atoms): 2,158 s on 32 vCPUs (Intel Xeon)."]}